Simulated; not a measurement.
{"formula": "RaCd2Sb2", "space_group": "P-3m1", "property": "Bader charges", "method": {"name": "r²SCAN+rVV10, with Bader's analysis of the density", "program": "our DFT code", "known_error": "In our tests on over 100 crystals, our DFT code's and VASP's mean charges of an element differed by 0.01 e in the median, and by about 0.3 e at most, in perchlorates, where our DFT code's match a calculation with all the electrons."}, "notes": ["A Bader charge is not an oxidation state: in a salt it's usually smaller, and in an alloy it also counts how the atoms share the space.", "Our own script averages the atoms' charges, and gives any maximum of the density on a bond between two like atoms of a non-metal or metalloid to those atoms.", "The values leave out spin–orbit coupling.", "The remaining notes are on the crystal's structure and ground state.", "Nearly all the compounds of Ra from which the hull is built are copies of like elements' compounds, so a missing competing phase is likelier than usual.", "With spin–orbit coupling a gap in r²SCAN+rVV10 is usually too narrow, so it needn't be nearer the real one than the gap without."], "caution": "The crystal's structure or ground state is in some doubt; see the notes after the results.", "values": {"mean_charges_e": {"Ra": 1.34, "Cd": 0.34, "Sb": -1.01}, "mean_basin_volumes_Å3": {"Ra": 33.4, "Cd": 25.4, "Sb": 41.5}}, "structure": {"cell": {"a": 4.819, "c": 8.304}, "sites": [["Ra", "1a", 0, 0, 0], ["Cd", "2d", "1/3", "2/3", 0.3708], ["Sb", "2d", "1/3", "2/3", 0.7294]], "relaxed_in": "r²SCAN+rVV10", "starting_structure": "a guess, made by putting other elements into another crystal's structure, with its cell estimated from like compounds, by learned potentials and a fit to DFT's volumes"}, "ground_state": {"method": "r²SCAN+rVV10", "program": "our DFT code", "energy_above_hull_meV_per_atom": 9, "magnetic_order": "none"}, "notes_on_the_results": {"notes": ["The remaining notes are on the crystal's structure and ground state.", "The crystal lies 9 meV per atom above another structure of this formula, one built by analogy with a form of BaZn₂Sb₂, in space group Pnma.", "In r²SCAN+rVV10, a gap as narrow as this crystal's is often half the real one, or less."]}, "run_times": {"this_property": ["Our DFT code, r²SCAN+rVV10 single point with Bader charges (5 atoms, 288 k-points): 20 s on 4 vCPUs (Intel Xeon)."]}}